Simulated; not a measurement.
{"formula": "CaTeO3·H2O", "space_group": "P2_1/c", "property": "orbital make-up of the electronic states", "method": {"name": "r²SCAN+rVV10, with Löwdin's projections of the states", "program": "our DFT code", "known_error": "In our tests on 61 crystals, our DFT code and VASP agreed within 0.05 eV on a centre and 1 point on a share nine times in ten, but another choice of orbitals often changes a share by 10 to 60% of itself, and typically moves a centre by 0.1 eV, or by 0.3 for an early metal's d and 0.7 for a metal's p."}, "notes": ["Our DFT code projects the states on free atoms' orbitals, made orthogonal by Löwdin's method, and our own script averages over energy, so counts and shares are approximate.", "A shell's centre is the mean energy of the middle 80% of its filled states, over all its element's atoms, and its marks are the means around their 10% and 90% points. Its count includes its share of the bonds, so a formally empty shell has one too.", "What a shell has below the lowest energy that is counted, as in the 2s bands of N, O and F, is left out, so its count can be short.", "Energies are from the valence-band top, and states are counted down to −12 eV, or −17 for Te 5s. A shell may have gaps between its marks, so its centre is a mean and needn't be a level. Weight in a distant band can pull a mark far out, and the centre too.", "The shares of the highest filled and the lowest empty state are means over any states that are degenerate with them. Those within 0.3 eV can differ, since a flatter band nearby can outweigh that state.", "The rest of the states lies in shells that aren't named, such as most elements' outer s, or in no orbital, as between the atoms. Most metals' empty p shells aren't projected on, so their neighbours' counts and shares take in part of that weight.", "The empty d shell of Ca is projected on for the shares, and not for the counts.", "The d shell of Ca is wide enough to take in part of the neighbours' states, so its weight in the filled states can be too high.", "These states are calculated without spin–orbit coupling, which would split Te 5p.", "The remaining notes are on the crystal's structure and ground state.", "The gap in r²SCAN+rVV10 is typically 20 to 30% too narrow, by our tests."], "values": {"filled_shells": {"H 1s": {"electrons_per_atom": 0.4, "centre_eV": -6.85, "lower_mark_eV": -7.7, "upper_mark_eV": -4.1}, "Te 5s": {"electrons_per_atom": 1.3, "centre_eV": -7.63, "lower_mark_eV": -9.1, "upper_mark_eV": -0.4}, "Te 5p": {"electrons_per_atom": 2.0, "centre_eV": -3.7, "lower_mark_eV": -5.2, "upper_mark_eV": -0.8}, "O 2p": {"electrons_per_atom": 5.1, "centre_eV": -2.36, "lower_mark_eV": -6.0, "upper_mark_eV": -0.7}}, "shares_within_0.3_eV_of_the_valence_band_top_percent": {"O 2p": 74, "Te 5p": 11, "Te 5s": 10, "Ca 3d": 2, "the rest": 3}, "shares_within_0.3_eV_of_the_conduction_band_bottom_percent": {"Te 5p": 53, "O 2p": 25, "Ca 3d": 4, "H 1s": 1, "Te 5s": 1, "the rest": 15}, "shares_of_the_highest_filled_state_percent": {"O 2p": 73, "Te 5s": 12, "Te 5p": 11, "Ca 3d": 1, "the rest": 3}, "shares_of_the_lowest_empty_state_percent": {"Te 5p": 57, "O 2p": 22, "Ca 3d": 4, "H 1s": 2, "the rest": 15}}, "structure": {"cell": {"a": 7.59, "b": 6.755, "c": 8.042, "beta": 107.66}, "sites": [["Ca", "4e", 0.093, 0.1321, 0.3378], ["H", "4e", 0.2991, 0.068, 0.7006], ["H", "4e", 0.4873, 0.0743, 0.6539], ["Te", "4e", 0.2874, 0.6674, 0.5098], ["O", "4e", 0.0602, 0.6996, 0.9501], ["O", "4e", 0.1893, 0.0368, 0.8492], ["O", "4e", 0.2802, 0.5626, 0.723], ["O", "4e", 0.3516, 0.0807, 0.6017]], "relaxed_in": "r²SCAN+rVV10", "starting_structure": "a guess, made by putting other elements into another crystal's structure, and relaxing or resizing it with learned potentials"}, "ground_state": {"method": "r²SCAN+rVV10", "program": "our DFT code", "energy_above_hull_meV_per_atom": 0, "magnetic_order": "none"}, "run_times": {"this_property": ["Our DFT code, r²SCAN+rVV10 single point with density of states, 2 runs (32 atoms, 4×4×4 k-mesh, 8×8×8 k-mesh for the density of states): 1.7 to 2.6 min each on 16 vCPUs (Intel Xeon).", "Of these, the runs added for the analysis of the shells (methods run: r²SCAN+rVV10) used 27 vCPU-minutes.", "Of these, the runs added for the analysis of the band edges (methods run: r²SCAN+rVV10) used 41 vCPU-minutes.", "A calculation may also rest on runs that weren't added for it."]}}